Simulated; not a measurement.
{"material": "I-42d MgGeAs₂(110) on Cmcm TlI(111)", "family": "junctions of semiconductors and insulators", "design": {"substrate": "TlI", "film": "MgGeAs2", "fit": 1}, "method": "One abrupt interface between two stoichiometric slabs in vacuum, at 0 K, with the film strained to the substrate. Indices are on the axes of each space group's standard setting. Each crystal was relaxed beforehand in r²SCAN+rVV10 in VASP. The learned potential PET-MAD ranked its faces and endings, and with D3 chose the arrangement, and but for magnetic metals and some other magnets set the film's thinning and inner displacements and each slab's far face, which DFT holds as they are. r²SCAN+rVV10 in our DFT code (PAW, 480 eV, dipole correction) relaxed up to 6 Å on each side of the interface, and the same atoms of each slab alone, for up to three pairs of endings. The values are those of the pair with the highest work of separation less the cost of its two cuts, which is the potential's less what the bare slabs gain in DFT. Band edges are those of the unstrained bulk crystals in HSE06, plus any spin–orbit shift, lined up by the atoms' potentials in each slab's middle, and followed to the interface along any field there. The spin–orbit shifts of TlI are HSE06's own, on that build. They're how far the whole zone's edges move, against the mean potential, when the coupling is turned on. The spin–orbit shifts of MgGeAs₂ are from r²SCAN in VASP.", "check_against_measurements": {"summary": "The valence offsets were compared with published measurements on 103 pairs, whatever face was measured, and the conduction offsets on 40, many of them derived from measured gaps. They were 0.91 and 0.93 eV off (root mean square). Half of the valence offsets were within 0.38 eV, but 19 missed by over 1 eV, and the worst by 3.9 eV. Sorted afterwards, those with a face that is said to be made neutral by a partly filled plane, or with a warning of a field, did no better than predicting no change, and those with a gap of over 6 eV were about 1.2 eV off. The work and the dipole are unchecked. About a fifth of the library was added after this comparison: most of its magnets, ordered alloys and semimetals, every crystal of over 24 atoms, and those with Pr, Nd or a noble gas.", "properties": {"valence offset": {"bar": "missed, with a mean error in a change of 0.92 eV, against a bar of 0.35 and 1.76 for predicting no change", "least_change_taken_as_resolved": "0.95 eV"}, "conduction offset": {"bar": "missed, with a mean error in a change of 0.70 eV, against a bar of 0.35 and 1.42 for predicting no change", "least_change_taken_as_resolved": "0.95 eV"}}}, "known_limit": "Our DFT code often warns that a k-mesh, which is shifted off Γ, lacks the crystal's symmetry. For 107 bulk crystals with that warning, the HSE06 gaps were within 0.1 eV of VASP's. Its effect on the slabs is untested.", "warnings": ["Nothing tests how far the two crystals would react in time, or whether this interface could be grown. Other faces, endings or oxygen contents can give very different values."], "caution": "Some of these results are doubtful; see the notes after them.", "substrate": {"formula": "TlI", "space_group": "Cmcm", "lattice_lengths_A": [4.593, 12.852, 5.215], "face": "(111)", "cells_in_the_ending": 1, "outer_planes_before_relaxing": "TlI, TlI at 0.9 Å", "on_the_relaxed_bare_face": "each element's outermost atom lies at a depth of 0.0 Å for I and 0.0 Å for Tl", "hse06_gap_eV": 2.14, "r2scan_rvv10_gap_without_spin_orbit_coupling_eV": 2.4, "spin_orbit_coupling_included": true, "bare_ionisation_energy_eV": 5.61, "bare_electron_affinity_eV": 3.47}, "film": {"formula": "MgGeAs2", "space_group": "I-42d", "lattice_lengths_A": [5.944, 5.944, 11.071], "face": "(110)", "cells_in_the_ending": 1, "outer_planes_before_relaxing": "MgGeAs₂, MgGeAs₂ at 2.2 Å", "on_the_relaxed_bare_face": "each element's outermost atom lies at a depth of 0.0 Å for As, 0.8 Å for Mg and 0.9 Å for Ge", "note": "The lattice lengths are the unstrained crystal's, and the bare levels the strained film's.", "hse06_gap_eV": 1.51, "r2scan_rvv10_gap_without_spin_orbit_coupling_eV": 1.25, "spin_orbit_coupling_included": true, "bare_ionisation_energy_eV": 5.33, "bare_electron_affinity_eV": 3.81}, "fit": "2 cells of MgGeAs₂(110) on 2 of TlI(111), with [1-11] along [10-1], in 92.5 Å² and 136 atoms; the film is strained by +0.4% and −1.1% in the plane and +0.2% along its normal", "values": {"valence_offset_eV": 0.96, "conduction_offset_eV": 0.34, "work_of_separation_J_per_m2": 0.51, "shortest_distance_across_A": 2.82, "interface_dipole_eV": 0.68, "alignment": "staggered (type II), with the lower conduction edge in TlI and the higher valence edge in MgGeAs₂"}, "standard_errors": {}, "definitions": {"valence_offset_eV": "The film's valence edge less the substrate's.", "conduction_offset_eV": "The film's conduction edge less the substrate's.", "work_of_separation_J_per_m2": "The energy to part the interface into two relaxed slabs, with the film still strained.", "shortest_distance_across_A": "The shortest distance between an atom of the substrate and one of the film.", "interface_dipole_eV": "How far joining raises the film's levels against the substrate's, from where a common vacuum level puts them."}, "search": ["the learned potential PET-MAD, with D3's dispersion, relaxed 32 placings, and has a work of separation of 0.50 J/m² for this one", "TlI ends, before relaxing and in one cell of its face, in TlI, TlI at 0.9 Å", "MgGeAs₂ ends, before relaxing and in one cell of its face, in MgGeAs₂, MgGeAs₂ at 2.2 Å"], "other_endings": [], "bonding": "shortest distance across 2.82 Å (Ge–I, the film's atom first); contacts within 1.17 times their covalent radii and 0.7 Å of both atoms' shortest: Ge–I 2.2 per nm² at 2.82–2.89 Å, Mg–I 2.2 per nm² at 2.85–2.89 Å, As–Tl 4.3 per nm² at 2.90–3.01 Å", "structure": {"cell_A": [[1.545, 6.775, 0.0], [-13.648, 0.0, 0.0], [0.0, 0.0, 56.0]], "symbols": "Tl I I Tl Tl I I Tl Tl I I Tl Tl I I Tl Tl I I Tl Tl I I Tl Tl I I Tl Tl I I Tl Tl I I Tl Tl I I Tl Tl I I Tl Tl I I Tl As Mg Ge As As Mg Ge As As Mg Ge As As Mg Ge As As Mg Ge As As Mg Ge As As Mg Ge As As Mg Ge As As Mg Ge As As Mg Ge As As Mg Ge As As Mg Ge As As Mg Ge As As Mg Ge As As Mg Ge As As Mg Ge As As Mg Ge As As Mg Ge As As Mg Ge As As Mg Ge As As Mg Ge As As Mg Ge As", "substrate_atoms": 48, "positions_from_the_learned_potential_A": [[-5.85, 1.02, 7.36], [-5.45, 4.44, 7.32], [-2.21, 1.63, 8.1], [-1.71, 5.06, 8.21], [-4.36, 3.79, 10.49], [-5.51, 0.48, 10.66], [-0.67, 4.51, 11.39], [-1.86, 1.22, 11.5], [-2.82, 6.56, 13.9], [-3.97, 3.26, 14.0], [-0.67, 0.5, 14.76], [-0.27, 3.97, 14.86], [-2.82, 2.55, 17.23], [-2.42, 6.02, 17.33], [-5.95, 3.26, 18.09], [1.27, 6.73, 18.19], [-1.3, 5.44, 20.45], [-2.43, 2.09, 20.71], [-4.37, 6.1, 21.31], [-5.62, 2.71, 21.39], [-0.34, 5.46, 24.08], [-0.73, 1.88, 24.57], [-4.83, 0.56, 25.08], [-3.6, 3.68, 24.29], [-12.67, 1.02, 7.36], [-12.28, 4.44, 7.32], [-9.03, 1.63, 8.1], [-8.53, 5.06, 8.21], [-11.18, 3.79, 10.49], [-12.34, 0.48, 10.66], [-7.5, 4.51, 11.39], [-8.68, 1.22, 11.5], [-9.64, 6.56, 13.9], [-10.79, 3.26, 14.0], [-7.49, 0.5, 14.76], [-7.1, 3.97, 14.86], [-9.64, 2.55, 17.23], [-9.25, 6.02, 17.33], [-12.77, 3.26, 18.09], [-5.55, 6.73, 18.19], [-8.11, 5.42, 20.52], [-9.31, 2.08, 20.67], [-11.25, 6.04, 21.37], [-12.52, 2.72, 21.49], [-7.81, 1.79, 24.09], [-6.82, 5.15, 24.46], [-10.92, 3.98, 25.04], [-11.14, 0.34, 24.36], [-0.17, 5.68, 48.68], [-2.63, 5.93, 47.9], [-6.55, 4.03, 47.8], [-4.2, 3.82, 48.3], [-1.14, 2.4, 46.29], [-7.38, 1.23, 46.28], [-3.53, 2.82, 46.18], [-4.83, 0.77, 46.0], [-4.03, 4.13, 44.16], [-6.58, 4.57, 44.04], [-2.8, 6.22, 44.03], [-0.41, 5.76, 43.97], [-4.98, 0.69, 42.05], [-3.57, 2.87, 41.94], [-7.36, 1.16, 41.94], [-1.01, 2.46, 41.83], [-0.23, 5.85, 39.94], [-2.79, 6.25, 39.84], [-6.59, 4.55, 39.84], [-4.21, 4.08, 39.73], [-1.19, 2.39, 37.84], [-7.37, 1.17, 37.73], [-3.56, 2.85, 37.73], [-4.81, 0.77, 37.62], [-4.03, 4.16, 35.73], [-6.59, 4.56, 35.63], [-2.79, 6.24, 35.63], [-0.41, 5.78, 35.52], [-4.98, 0.69, 33.63], [-3.57, 2.87, 33.52], [-7.36, 1.16, 33.52], [-1.01, 2.46, 33.41], [-0.22, 5.85, 31.52], [-2.79, 6.26, 31.43], [-6.58, 4.55, 31.41], [-4.2, 4.08, 31.31], [-1.17, 2.4, 29.41], [-7.39, 1.18, 29.29], [-3.55, 2.86, 29.3], [-4.83, 0.8, 29.24], [-4.0, 4.14, 27.27], [-0.58, 1.05, 27.26], [-2.55, 6.1, 27.49], [-0.32, 5.58, 26.99], [-7.77, 2.3, 48.68], [-10.22, 2.54, 47.9], [-0.5, 0.65, 47.8], [-11.79, 0.43, 48.3], [-7.19, 5.79, 46.29], [0.22, 4.62, 46.28], [-9.58, 6.21, 46.18], [-10.88, 4.16, 46.0], [-11.62, 0.74, 44.16], [-0.53, 1.18, 44.04], [-10.4, 2.83, 44.03], [-8.01, 2.38, 43.97], [-11.04, 4.08, 42.05], [-9.62, 6.25, 41.94], [0.23, 4.55, 41.94], [-7.06, 5.85, 41.83], [-7.83, 2.46, 39.94], [-10.39, 2.87, 39.84], [-0.54, 1.16, 39.84], [-11.81, 0.7, 39.73], [-7.24, 5.77, 37.84], [0.23, 4.56, 37.73], [-9.62, 6.24, 37.73], [-10.86, 4.16, 37.62], [-11.63, 0.77, 35.73], [-0.54, 1.17, 35.63], [-10.39, 2.85, 35.63], [-8.01, 2.39, 35.52], [-11.04, 4.08, 33.63], [-9.62, 6.25, 33.52], [0.23, 4.55, 33.52], [-7.06, 5.85, 33.41], [-7.83, 2.46, 31.52], [-10.39, 2.87, 31.43], [-0.53, 1.16, 31.41], [-11.8, 0.7, 31.32], [-7.21, 5.76, 29.4], [0.22, 4.57, 29.28], [-9.59, 6.25, 29.32], [-10.87, 4.19, 29.23], [-11.6, 0.75, 27.3], [-6.65, 4.42, 27.22], [-10.16, 2.72, 27.47], [-7.93, 2.18, 27.0]], "relaxed_positions_A": [[-5.85, 1.02, 7.36], [-5.45, 4.44, 7.32], [-2.21, 1.63, 8.1], [-1.71, 5.06, 8.21], [-4.36, 3.79, 10.49], [-5.51, 0.48, 10.66], [-0.67, 4.51, 11.39], [-1.86, 1.22, 11.5], [-2.82, 6.56, 13.9], [-3.97, 3.26, 14.0], [-0.67, 0.5, 14.76], [-0.27, 3.97, 14.86], [-2.82, 2.55, 17.23], [-2.42, 6.02, 17.33], [-5.95, 3.26, 18.09], [1.27, 6.73, 18.19], [-1.29, 5.42, 20.5], [-2.42, 2.1, 20.67], [-4.36, 6.11, 21.28], [-5.59, 2.71, 21.4], [-0.35, 5.41, 24.08], [-0.72, 1.83, 24.53], [-4.85, 0.58, 25.06], [-3.58, 3.67, 24.32], [-12.67, 1.02, 7.36], [-12.28, 4.44, 7.32], [-9.03, 1.63, 8.1], [-8.53, 5.06, 8.21], [-11.18, 3.79, 10.49], [-12.34, 0.48, 10.66], [-7.5, 4.51, 11.39], [-8.68, 1.22, 11.5], [-9.64, 6.56, 13.9], [-10.79, 3.26, 14.0], [-7.49, 0.5, 14.76], [-7.1, 3.97, 14.86], [-9.64, 2.55, 17.23], [-9.25, 6.02, 17.33], [-12.77, 3.26, 18.09], [-5.55, 6.73, 18.19], [-8.13, 5.41, 20.57], [-9.3, 2.09, 20.63], [-11.25, 6.06, 21.33], [-12.48, 2.72, 21.53], [-7.84, 1.79, 24.07], [-6.81, 5.12, 24.42], [-10.93, 4.02, 24.99], [-11.11, 0.33, 24.37], [-0.17, 5.69, 48.67], [-2.62, 5.94, 47.89], [-6.54, 4.04, 47.8], [-4.19, 3.83, 48.3], [-1.13, 2.41, 46.29], [-7.37, 1.24, 46.27], [-3.53, 2.83, 46.17], [-4.83, 0.78, 46.0], [-4.02, 4.14, 44.16], [-6.58, 4.58, 44.04], [-2.8, 6.23, 44.03], [-0.4, 5.77, 43.96], [-4.98, 0.7, 42.04], [-3.56, 2.88, 41.93], [-7.36, 1.17, 41.94], [-1.0, 2.47, 41.83], [-0.23, 5.86, 39.94], [-2.79, 6.26, 39.83], [-6.58, 4.56, 39.83], [-4.2, 4.09, 39.72], [-1.18, 2.4, 37.83], [-7.36, 1.18, 37.72], [-3.56, 2.86, 37.72], [-4.8, 0.78, 37.62], [-4.03, 4.17, 35.73], [-6.59, 4.57, 35.62], [-2.78, 6.25, 35.62], [-0.41, 5.79, 35.51], [-4.98, 0.7, 33.62], [-3.56, 2.88, 33.51], [-7.36, 1.17, 33.51], [-1.0, 2.47, 33.41], [-0.22, 5.86, 31.51], [-2.79, 6.27, 31.42], [-6.58, 4.55, 31.41], [-4.2, 4.09, 31.3], [-1.17, 2.39, 29.41], [-7.4, 1.19, 29.29], [-3.54, 2.87, 29.29], [-4.83, 0.82, 29.22], [-4.01, 4.15, 27.26], [-0.59, 1.04, 27.27], [-2.57, 6.11, 27.47], [-0.34, 5.58, 26.97], [-7.77, 2.31, 48.67], [-10.22, 2.55, 47.89], [-0.49, 0.66, 47.8], [-11.79, 0.44, 48.3], [-7.18, 5.8, 46.29], [0.23, 4.63, 46.27], [-9.58, 6.22, 46.17], [-10.88, 4.17, 46.0], [-11.62, 0.75, 44.16], [-0.53, 1.19, 44.04], [-10.39, 2.84, 44.03], [-8.0, 2.38, 43.96], [-11.03, 4.09, 42.04], [-9.61, 6.26, 41.93], [0.24, 4.56, 41.94], [-7.06, 5.86, 41.83], [-7.83, 2.47, 39.94], [-10.39, 2.87, 39.83], [-0.53, 1.17, 39.83], [-11.8, 0.7, 39.72], [-7.23, 5.78, 37.83], [0.24, 4.57, 37.72], [-9.61, 6.25, 37.72], [-10.85, 4.17, 37.62], [-11.62, 0.78, 35.73], [-0.54, 1.18, 35.62], [-10.38, 2.86, 35.62], [-8.0, 2.4, 35.51], [-11.03, 4.09, 33.62], [-9.61, 6.26, 33.51], [0.24, 4.56, 33.51], [-7.06, 5.86, 33.41], [-7.82, 2.47, 31.52], [-10.39, 2.88, 31.42], [-0.53, 1.17, 31.41], [-11.8, 0.7, 31.31], [-7.21, 5.76, 29.39], [0.22, 4.58, 29.28], [-9.58, 6.26, 29.31], [-10.87, 4.2, 29.21], [-11.61, 0.74, 27.29], [-6.66, 4.41, 27.22], [-10.18, 2.71, 27.46], [-7.96, 2.18, 26.98]], "largest_force_eV_per_A": 0.046}, "notes_on_the_results": {"warnings": ["The joined cell has rearranged, moving an atom of I in TlI by 3.0 Å, and another search could end elsewhere.", "The comparison with measurements had no search of the whole zone, and took every spin–orbit shift from r²SCAN, so it doesn't test how the edges of TlI are found here."]}, "run_times": ["structure search with the learned potential PET-MAD and D3 (136 atoms): 276 s on 16 vCPUs (AMD EPYC).", "r²SCAN+rVV10 potentials and edges of a bulk crystal in our DFT code, 2 runs (4 to 8 atoms): 6 s each on 16 vCPUs (AMD EPYC).", "HSE06 band edges of a bulk crystal in our DFT code, 2 runs (4 to 8 atoms): 13 to 21 s each on 16 vCPUs (AMD EPYC).", "r²SCAN+rVV10 relaxation of a slab in our DFT code, 3 runs (48 to 136 atoms): 52 to 481 s each on 16 vCPUs (Intel Xeon).", "r²SCAN+rVV10 single point of a slab in our DFT code, 3 runs (48 to 136 atoms): 25 to 190 s each on 16 vCPUs (AMD EPYC, Intel Xeon).", "HSE06 band edges of TlI, at listed points and over the zone, in our DFT code (4 atoms): 14 s on 16 vCPUs (Intel Xeon).", "HSE06 band edges of TlI over the zone, without and with spin–orbit coupling, each started from r²SCAN, in our DFT code (4 atoms): 87 s on 16 vCPUs (Intel Xeon).", "HSE06 band edges of MgGeAs₂, at listed points and over the zone, in our DFT code (8 atoms): 18 s on 16 vCPUs (AMD EPYC)."]}